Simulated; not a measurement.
{"material": "amorphous Si₇₁Ta₂₉ oxide", "family": "silicate, aluminate and oxynitride glasses", "design": {"Al": 0, "Mg": 0, "Sr": 0, "La": 0, "Y": 0, "Sc": 0, "Ta": 29, "Ti": 0, "nitrogen": 0}, "nominal_atomic_percent": {"Si": 22.58, "Ta": 9.22, "O": 68.2}, "method": "One small cell of this glass, which a learned potential quenched from the melt. r²SCAN in the DFT code relaxed the atoms without spin, in a cell whose volume the potential had set, and HSE06 was run on the result. A gap lies between a cell's highest filled and lowest empty levels at Γ, so tail and defect states count. The formation energy is from the elements' crystals and O₂ and N₂ molecules, with no correction. The quench is many orders of magnitude faster than any real melt's, and the glass has no hydrogen or pores, so a deposited film may be denser or lighter. This composition may crystallise or unmix when it is really melted.", "check_against_measurements": "None of these values has been checked against measurements.", "atoms_in_the_cell": {"O": 56, "Si": 18, "Ta": 8}, "shows_crystalline_order": false, "formation_energy_ev_per_atom": -2.923, "r2scan_gap_ev": 4.248, "hse06_gap_ev": 5.441, "relaxation": {"converged": true, "steps": 9, "energy_change_ev": -0.214, "largest_force_left_ev_per_angstrom": 0.045}, "structure_from_the_learned_potential": {"cubic_cell_side_angstrom": 10.919, "positions_angstrom": {"O": [[3.337, 10.781, 1.876], [6.455, 2.908, 7.289], [0.116, 5.116, 9.843], [8.696, 7.168, 2.702], [10.664, 6.097, 3.905], [0.469, 2.764, 8.815], [4.609, 7.054, 4.045], [3.936, 2.335, 1.619], [7.102, 4.613, 4.537], [3.571, 9.152, 10.553], [1.162, 10.556, 6.68], [8.37, 0.227, 6.702], [5.092, 8.956, 6.516], [0.429, 7.642, 10.196], [10.703, 3.333, 4.489], [2.515, 4.448, 9.031], [9.574, 9.778, 2.776], [4.74, 7.703, 1.478], [10.249, 8.903, 8.103], [4.574, 4.634, 0.892], [10.323, 1.405, 2.57], [4.029, 4.013, 3.579], [4.757, 6.93, 9.947], [0.579, 4.843, 7.225], [7.377, 7.169, 5.166], [3.58, 0.041, 5.709], [4.311, 4.177, 6.255], [7.259, 9.525, 4.371], [8.35, 2.358, 3.969], [10.716, 6.034, 1.311], [9.819, 9.688, 10.61], [5.511, 0.593, 0.587], [0.817, 10.194, 1.346], [2.496, 2.502, 5.227], [7.968, 10.909, 1.04], [3.574, 10.282, 8.238], [3.129, 0.823, 10.394], [2.029, 5.022, 5.02], [9.934, 8.906, 5.453], [8.815, 4.556, 2.531], [5.703, 0.492, 7.187], [8.693, 2.44, 8.7], [2.497, 8.469, 2.706], [2.278, 6.02, 0.182], [6.566, 5.47, 6.927], [6.245, 9.115, 10.73], [7.113, 0.346, 9.465], [9.186, 5.365, 5.987], [6.345, 3.374, 2.422], [10.15, 1.516, 10.82], [10.324, 0.515, 8.383], [1.319, 9.958, 9.494], [5.043, 4.484, 8.855], [1.618, 10.712, 3.763], [4.85, 9.382, 3.556], [10.542, 0.945, 5.212]], "Si": [[3.27, 3.96, 5.02], [0.931, 4.293, 8.72], [9.938, 1.935, 4.028], [5.547, 4.249, 7.33], [7.613, 5.612, 5.703], [3.977, 0.925, 0.876], [4.747, 3.615, 2.178], [2.856, 10.296, 9.663], [7.655, 3.698, 3.326], [4.866, 8.259, 10.883], [0.675, 6.225, 10.882], [10.12, 1.85, 9.24], [10.894, 9.056, 9.604], [9.729, 5.916, 2.563], [6.759, 10.669, 0.023], [4.479, 10.435, 6.944], [4.073, 8.105, 2.877], [2.025, 10.01, 2.357]], "Ta": [[5.795, 8.376, 4.887], [7.323, 1.295, 7.845], [1.856, 0.706, 5.328], [3.862, 5.271, 10.186], [0.125, 4.92, 5.37], [10.157, 10.343, 6.828], [9.922, 0.044, 1.162], [8.846, 8.628, 3.957]]}}, "structure_relaxed_by_dft": {"cubic_cell_side_angstrom": 10.919, "positions_angstrom": {"O": [[3.251, 10.846, 1.96], [6.396, 2.859, 7.296], [0.097, 5.204, 9.845], [8.748, 7.236, 2.725], [10.692, 6.162, 3.928], [0.435, 2.85, 8.853], [4.577, 7.009, 4.003], [3.99, 2.341, 1.587], [7.046, 4.605, 4.51], [3.627, 9.188, 10.629], [1.188, 10.57, 6.685], [8.438, 0.291, 6.777], [4.955, 8.87, 6.438], [0.452, 7.706, 10.31], [10.692, 3.377, 4.527], [2.489, 4.512, 9.018], [9.53, 9.894, 2.852], [4.815, 7.635, 1.445], [10.318, 8.914, 8.152], [4.595, 4.651, 0.872], [10.37, 1.47, 2.573], [4.074, 4.024, 3.541], [4.717, 6.954, 9.879], [0.545, 4.904, 7.235], [7.334, 7.149, 5.142], [3.567, 0.074, 5.739], [4.281, 4.084, 6.212], [7.171, 9.514, 4.333], [8.376, 2.388, 3.962], [10.748, 6.035, 1.349], [9.84, 9.783, 10.598], [5.501, 0.455, 0.716], [0.776, 10.18, 1.371], [2.488, 2.439, 5.05], [7.982, 10.897, 1.036], [3.636, 10.246, 8.26], [3.184, 0.82, 10.414], [2.024, 4.956, 4.999], [9.835, 8.982, 5.508], [8.844, 4.604, 2.574], [5.783, 0.322, 7.126], [8.678, 2.388, 8.708], [2.516, 8.392, 2.555], [2.293, 6.025, 0.181], [6.511, 5.429, 6.886], [6.294, 9.065, 10.702], [7.031, 0.375, 9.51], [9.137, 5.335, 5.939], [6.394, 3.382, 2.364], [10.131, 1.558, 10.843], [10.413, 0.567, 8.404], [1.381, 9.972, 9.523], [5.0, 4.498, 8.814], [1.583, 10.451, 3.834], [4.838, 9.329, 3.497], [10.599, 0.979, 5.198]], "Si": [[3.26, 3.904, 4.953], [0.905, 4.377, 8.723], [9.961, 1.967, 4.035], [5.501, 4.209, 7.3], [7.572, 5.595, 5.674], [3.982, 0.892, 0.918], [4.791, 3.621, 2.143], [2.918, 10.301, 9.689], [7.673, 3.724, 3.317], [4.906, 8.238, 10.864], [0.687, 6.254, 0.001], [10.121, 1.895, 9.263], [0.026, 9.1, 9.661], [9.748, 5.966, 2.594], [6.749, 10.627, 0.043], [4.48, 10.379, 6.921], [4.079, 8.045, 2.811], [1.996, 9.936, 2.348]], "Ta": [[5.748, 8.32, 4.854], [7.288, 1.284, 7.881], [1.835, 0.652, 5.257], [3.851, 5.285, 10.169], [0.11, 4.964, 5.377], [10.204, 10.353, 6.911], [9.911, 0.104, 1.172], [8.815, 8.699, 3.977]]}}, "run_times": ["a learned potential's quench at 7 K/ps in LAMMPS, 4 melts to a run, 4 runs (396 to 403 atoms): 2,862 to 4,433 s each on 4 vCPUs (AMD EPYC, Intel Xeon).", "a learned potential's quench of 6 small cells in LAMMPS (82 atoms): 185 s on 4 vCPUs (Intel Xeon).", "r²SCAN relaxation, 6 runs (78 to 82 atoms): 28 to 66 s each on 16 vCPUs (AMD EPYC, Intel Xeon).", "r²SCAN single point, 6 runs (78 to 82 atoms): 5 to 11 s each on 16 vCPUs (AMD EPYC, Intel Xeon).", "HSE06 single point, 6 runs (78 to 82 atoms): 15 to 26 s each on 16 vCPUs (AMD EPYC, Intel Xeon)."]}